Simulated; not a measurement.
{"material": "F-43m BN(110) on P6₃/mmc WSe₂(0001)", "family": "junctions of semiconductors and insulators", "design": {"substrate": "WSe2", "film": "BN F-43m", "fit": 1}, "method": "One abrupt interface between two stoichiometric slabs in vacuum, at 0 K, with the film strained to the substrate. Indices are on the axes of each space group's standard setting. Each crystal was relaxed beforehand in r²SCAN+rVV10 in VASP. The learned potential PET-MAD ranked its faces and endings, and with D3 chose the arrangement, and but for magnetic metals and some other magnets set the film's thinning and inner displacements and each slab's far face, which DFT holds as they are. r²SCAN+rVV10 in our DFT code (PAW, 480 eV, dipole correction) relaxed up to 6 Å on each side of the interface, and the same atoms of each slab alone, for up to three pairs of endings. The values are those of the pair with the highest work of separation less the cost of its two cuts, which is the potential's less what the bare slabs gain in DFT. Band edges are those of the unstrained bulk crystals in HSE06, plus any spin–orbit shift from r²SCAN in VASP, lined up by the atoms' potentials in each slab's middle, and followed to the interface along any field there.", "check_against_measurements": {"summary": "The valence offsets were compared with published measurements on 103 pairs, whatever face was measured, and the conduction offsets on 40, many of them derived from measured gaps. They were 0.91 and 0.93 eV off (root mean square). Half of the valence offsets were within 0.38 eV, but 19 missed by over 1 eV, and the worst by 3.9 eV. Sorted afterwards, those with a face that is said to be made neutral by a partly filled plane, or with a warning of a field, did no better than predicting no change, and those with a gap of over 6 eV were about 1.2 eV off. The work and the dipole are unchecked. About a fifth of the library was added after this comparison: most of its magnets, ordered alloys and semimetals, every crystal of over 24 atoms, and those with Pr, Nd or a noble gas.", "properties": {"valence offset": {"bar": "missed, with a mean error in a change of 0.92 eV, against a bar of 0.35 and 1.76 for predicting no change", "least_change_taken_as_resolved": "0.95 eV"}, "conduction offset": {"bar": "missed, with a mean error in a change of 0.70 eV, against a bar of 0.35 and 1.42 for predicting no change", "least_change_taken_as_resolved": "0.95 eV"}}}, "known_limit": "Our DFT code often warns that a k-mesh, which is shifted off Γ, lacks the crystal's symmetry. For 107 bulk crystals with that warning, the HSE06 gaps were within 0.1 eV of VASP's. Its effect on the slabs is untested.", "warnings": ["Nothing tests how far the two crystals would react in time, or whether this interface could be grown. Other faces, endings or oxygen contents can give very different values."], "substrate": {"formula": "WSe2", "space_group": "P6_3/mmc", "lattice_lengths_A": [3.299, 3.299, 13.083], "face": "(0001)", "cells_in_the_ending": 1, "outer_planes_before_relaxing": "Se, W at 1.7 Å", "on_the_relaxed_bare_face": "each element's outermost atom lies at a depth of 0.0 Å for Se and 1.7 Å for W", "hse06_gap_eV": 1.42, "r2scan_rvv10_gap_without_spin_orbit_coupling_eV": 1.12, "spin_orbit_coupling_included": true, "bare_ionisation_energy_eV": 5.12, "bare_electron_affinity_eV": 3.7}, "film": {"formula": "BN", "space_group": "F-43m", "lattice_lengths_A": [3.611, 3.611, 3.611], "face": "(110)", "cells_in_the_ending": 1, "outer_planes_before_relaxing": "BN, BN at 1.3 Å, BN at 2.6 Å", "on_the_relaxed_bare_face": "each element's outermost atom lies at a depth of 0.0 Å for N and 0.2 Å for B", "note": "The lattice lengths are the unstrained crystal's, and the bare levels the strained film's.", "hse06_gap_eV": 5.79, "r2scan_rvv10_gap_without_spin_orbit_coupling_eV": 4.96, "spin_orbit_coupling_included": false, "bare_ionisation_energy_eV": 8.0, "bare_electron_affinity_eV": 2.21}, "fit": "8 cells of BN(110) on 8 of WSe₂(0001), with [3-32] along [5-4-10], in 75.4 Å² and 272 atoms; the film is strained by +3.9% and −1.6% in the plane and −0.1% along its normal", "values": {"valence_offset_eV": -2.93, "conduction_offset_eV": 1.45, "work_of_separation_J_per_m2": 0.33, "shortest_distance_across_A": 3.26, "interface_dipole_eV": -0.05, "alignment": "straddling (type I), with the lower conduction edge in WSe₂ and the higher valence edge in WSe₂"}, "standard_errors": {}, "definitions": {"valence_offset_eV": "The film's valence edge less the substrate's.", "conduction_offset_eV": "The film's conduction edge less the substrate's.", "work_of_separation_J_per_m2": "The energy to part the interface into two relaxed slabs, with the film still strained.", "shortest_distance_across_A": "The shortest distance between an atom of the substrate and one of the film.", "interface_dipole_eV": "How far joining raises the film's levels against the substrate's, from where a common vacuum level puts them."}, "search": ["the learned potential PET-MAD, with D3's dispersion, relaxed 32 placings, and has a work of separation of 0.38 J/m² for this one", "WSe₂ ends, before relaxing and in one cell of its face, in Se, W at 1.7 Å", "BN ends, before relaxing and in one cell of its face, in BN, BN at 1.3 Å, BN at 2.6 Å"], "other_endings": [], "bonding": "shortest distance across 3.26 Å (N–Se, the film's atom first); contacts within 1.17 times their covalent radii and 0.7 Å of both atoms' shortest: none", "structure": {"cell_A": [[-1.65, 8.572, 0.0], [-8.248, -2.857, 0.0], [0.0, 0.0, 53.76]], "symbols": "Se W Se Se W Se Se W Se Se W Se Se W Se Se W Se Se W Se Se W Se Se W Se Se W Se Se W Se Se W Se Se W Se Se W Se Se W Se Se W Se Se W Se Se W Se Se W Se Se W Se Se W Se Se W Se Se W Se Se W Se Se W Se Se W Se Se W Se Se W Se Se W Se Se W Se Se W Se Se W Se B N B N B N B N B N B N B N B N B N B N B N B N B N B N B N B N B N B N B N B N B N B N B N B N B N B N B N B N B N B N B N B N B N B N B N B N B N B N B N B N B N B N B N B N B N B N B N B N B N B N B N B N B N B N B N B N B N B N B N B N B N B N B N B N B N B N B N B N B N B N B N B N B N B N B N B N B N B N B N B N B N B N B N B N B N B N B N B N", "substrate_atoms": 96, "positions_from_the_learned_potential_A": [[-4.94, 0.95, 7.4], [-6.59, 1.9, 9.06], [-4.95, 0.95, 10.72], [-6.6, 1.9, 14.04], [-4.95, 0.95, 15.7], [-6.6, 1.9, 17.37], [-4.95, 0.95, 20.58], [-6.6, 1.9, 22.25], [-4.95, 0.95, 23.91], [-6.6, 1.92, 27.22], [-4.94, 0.97, 28.87], [-6.58, 1.91, 30.54], [-6.59, 3.8, 7.4], [-8.24, 4.76, 9.06], [-6.59, 3.8, 10.72], [-8.25, 4.76, 14.04], [-6.6, 3.81, 15.7], [-8.25, 4.76, 17.37], [-6.6, 3.81, 20.58], [-8.25, 4.76, 22.25], [-6.6, 3.81, 23.91], [-8.25, 4.76, 27.22], [-6.6, 3.82, 28.89], [-8.26, 4.77, 30.54], [-1.64, 0.95, 7.4], [-3.3, 1.9, 9.06], [-1.65, 0.95, 10.72], [-3.3, 1.9, 14.04], [-1.65, 0.95, 15.7], [-3.3, 1.9, 17.37], [-1.65, 0.95, 20.58], [-3.3, 1.9, 22.25], [-1.65, 0.95, 23.91], [-3.3, 1.93, 27.21], [-1.65, 0.97, 28.86], [-3.29, 1.92, 30.53], [-3.29, 3.8, 7.4], [-4.95, 4.76, 9.06], [-3.3, 3.8, 10.72], [-4.95, 4.76, 14.04], [-3.3, 3.81, 15.7], [-4.95, 4.76, 17.37], [-3.3, 3.81, 20.58], [-4.95, 4.76, 22.25], [-3.3, 3.81, 23.91], [-4.95, 4.77, 27.22], [-3.29, 3.82, 28.88], [-4.95, 4.77, 30.55], [-4.94, 6.66, 7.4], [-4.95, -0.96, 9.06], [-4.95, 6.66, 10.72], [-4.95, -0.95, 14.04], [-4.95, 6.67, 15.7], [-4.95, -0.95, 17.37], [-4.95, 6.67, 20.58], [-4.95, -0.95, 22.25], [-4.95, 6.67, 23.91], [-4.94, -0.94, 27.21], [-4.95, 6.68, 28.87], [-4.95, -0.94, 30.52], [-6.59, -1.91, 7.4], [-8.24, -0.96, 9.06], [-6.59, -1.91, 10.72], [-8.25, -0.95, 14.04], [-6.6, -1.9, 15.7], [-8.25, -0.95, 17.37], [-6.6, -1.9, 20.58], [-8.25, -0.95, 22.25], [-6.6, -1.9, 23.91], [-8.24, -0.94, 27.21], [-6.6, -1.9, 28.86], [-8.24, -0.95, 30.53], [-8.24, 0.95, 7.4], [-1.65, 4.76, 9.06], [-8.24, 0.95, 10.72], [-1.65, 4.76, 14.04], [-8.25, 0.95, 15.7], [-1.65, 4.76, 17.37], [-8.25, 0.95, 20.58], [-1.65, 4.76, 22.25], [-8.25, 0.95, 23.91], [-1.64, 4.77, 27.22], [-8.24, 0.96, 28.88], [-1.64, 4.77, 30.56], [-1.64, 6.66, 7.4], [-3.3, 7.61, 9.06], [-1.65, 6.66, 10.72], [-3.3, 7.62, 14.04], [-1.65, 6.67, 15.7], [-3.3, 7.62, 17.37], [-1.65, 6.67, 20.58], [-3.3, 7.62, 22.25], [-1.65, 6.67, 23.91], [-3.29, 7.63, 27.21], [-1.65, 6.67, 28.88], [-3.3, 7.64, 30.53], [-4.68, 2.76, 46.15], [-4.35, 1.34, 46.36], [-3.42, 1.03, 45.16], [-2.26, 2.02, 45.14], [-1.36, 1.74, 43.81], [-4.29, 1.3, 43.83], [-3.42, 1.03, 42.56], [-2.23, 2.01, 42.56], [-4.87, 2.82, 41.29], [-4.3, 1.3, 41.29], [-3.42, 1.03, 40.01], [-2.23, 2.01, 40.01], [-1.36, 1.74, 38.74], [-4.3, 1.3, 38.74], [-3.42, 1.03, 37.46], [-2.23, 2.01, 37.46], [-1.36, 1.74, 36.22], [-4.29, 1.29, 36.2], [-3.42, 1.03, 34.88], [-2.26, 2.02, 34.88], [-1.18, 1.69, 33.89], [-4.36, 1.34, 33.66], [-8.18, 3.83, 46.15], [-7.86, 2.41, 46.36], [-6.92, 2.1, 45.16], [-5.76, 3.09, 45.14], [-4.86, 2.81, 43.81], [-7.8, 2.37, 43.83], [-6.93, 2.1, 42.56], [-5.74, 3.08, 42.56], [-8.37, 3.89, 41.29], [-7.8, 2.37, 41.29], [-6.93, 2.1, 40.01], [-5.74, 3.08, 40.01], [-4.87, 2.82, 38.74], [-7.8, 2.37, 38.74], [-6.93, 2.1, 37.46], [-5.74, 3.08, 37.46], [-4.87, 2.81, 36.22], [-7.8, 2.37, 36.19], [-6.93, 2.1, 34.88], [-5.77, 3.09, 34.89], [-4.68, 2.76, 33.89], [-7.86, 2.41, 33.66], [-5.3, 0.26, 46.15], [-4.97, -1.16, 46.36], [-5.69, 7.1, 45.16], [-2.87, -0.48, 45.14], [-3.62, 7.81, 43.81], [-4.91, -1.2, 43.83], [-5.69, 7.1, 42.56], [-2.85, -0.49, 42.56], [-5.49, 0.32, 41.29], [-4.91, -1.2, 41.29], [-5.69, 7.1, 40.01], [-2.85, -0.49, 40.01], [-3.63, 7.82, 38.74], [-4.91, -1.2, 38.74], [-5.69, 7.1, 37.46], [-2.85, -0.49, 37.46], [-3.62, 7.81, 36.22], [-4.91, -1.21, 36.2], [-5.69, 7.1, 34.88], [-2.87, -0.48, 34.88], [-3.44, 7.77, 33.87], [-4.98, -1.16, 33.68], [-8.8, 1.33, 46.15], [-8.48, -0.09, 46.36], [-7.54, -0.4, 45.16], [-6.38, 0.59, 45.14], [-5.48, 0.31, 43.81], [-8.42, -0.13, 43.83], [-7.55, -0.4, 42.56], [-6.36, 0.58, 42.56], [-8.99, 1.39, 41.29], [-8.42, -0.13, 41.29], [-7.55, -0.4, 40.01], [-6.36, 0.58, 40.01], [-5.49, 0.32, 38.74], [-8.42, -0.13, 38.74], [-7.55, -0.4, 37.46], [-6.36, 0.58, 37.46], [-5.48, 0.31, 36.22], [-8.42, -0.13, 36.19], [-7.55, -0.4, 34.88], [-6.39, 0.6, 34.89], [-5.31, 0.27, 33.89], [-8.49, -0.08, 33.67], [-4.06, 5.26, 46.15], [-3.74, 3.84, 46.36], [-2.8, 3.53, 45.16], [-1.64, 4.52, 45.14], [-8.99, 1.39, 43.81], [-3.68, 3.8, 43.83], [-2.8, 3.53, 42.56], [-1.62, 4.51, 42.56], [-4.25, 5.32, 41.29], [-3.68, 3.8, 41.29], [-2.8, 3.53, 40.01], [-1.62, 4.51, 40.01], [-8.99, 1.39, 38.74], [-3.68, 3.8, 38.74], [-2.8, 3.53, 37.46], [-1.62, 4.51, 37.46], [-8.98, 1.39, 36.21], [-3.68, 3.79, 36.2], [-2.81, 3.53, 34.88], [-1.64, 4.52, 34.88], [-8.81, 1.34, 33.88], [-3.74, 3.83, 33.66], [-7.57, 6.33, 46.15], [-7.24, 4.91, 46.36], [-6.3, 4.6, 45.16], [-5.14, 5.59, 45.14], [-4.24, 5.31, 43.81], [-7.18, 4.87, 43.83], [-6.31, 4.6, 42.56], [-5.12, 5.58, 42.56], [-7.75, 6.39, 41.29], [-7.18, 4.87, 41.29], [-6.31, 4.6, 40.01], [-5.12, 5.58, 40.01], [-4.25, 5.32, 38.74], [-7.18, 4.87, 38.74], [-6.31, 4.6, 37.46], [-5.12, 5.58, 37.46], [-4.24, 5.31, 36.22], [-7.18, 4.87, 36.2], [-6.31, 4.6, 34.88], [-5.14, 5.59, 34.89], [-4.07, 5.26, 33.88], [-7.25, 4.91, 33.67], [-1.17, 1.69, 46.15], [-0.85, 0.27, 46.36], [-9.81, 5.67, 45.16], [-7.0, -1.91, 45.14], [-7.75, 6.39, 43.81], [-0.79, 0.23, 43.83], [-9.82, 5.67, 42.56], [-6.98, -1.92, 42.56], [-1.36, 1.74, 41.29], [-0.79, 0.23, 41.29], [-9.82, 5.67, 40.01], [-6.98, -1.92, 40.01], [-7.75, 6.39, 38.74], [-0.79, 0.23, 38.74], [-9.82, 5.67, 37.46], [-6.98, -1.92, 37.46], [-7.75, 6.39, 36.22], [-0.79, 0.23, 36.2], [-9.81, 5.68, 34.89], [-7.0, -1.9, 34.89], [-7.57, 6.33, 33.9], [-0.85, 0.27, 33.66], [-3.44, 7.76, 46.15], [-3.12, 6.34, 46.36], [-2.18, 6.03, 45.16], [-9.27, 4.17, 45.14], [-8.37, 3.89, 43.81], [-3.06, 6.3, 43.83], [-2.19, 6.03, 42.56], [-9.24, 4.15, 42.56], [-3.63, 7.82, 41.29], [-3.06, 6.3, 41.29], [-2.19, 6.03, 40.01], [-9.24, 4.15, 40.01], [-8.37, 3.89, 38.74], [-3.06, 6.3, 38.74], [-2.19, 6.03, 37.46], [-9.24, 4.15, 37.46], [-8.36, 3.88, 36.22], [-3.05, 6.29, 36.2], [-2.19, 6.03, 34.88], [-9.28, 4.17, 34.89], [-8.19, 3.83, 33.88], [-3.11, 6.34, 33.66]], "relaxed_positions_A": [[-4.94, 0.95, 7.4], [-6.59, 1.9, 9.06], [-4.95, 0.95, 10.72], [-6.6, 1.9, 14.04], [-4.95, 0.95, 15.7], [-6.6, 1.9, 17.37], [-4.95, 0.95, 20.58], [-6.6, 1.9, 22.25], [-4.95, 0.95, 23.91], [-6.6, 1.91, 27.15], [-4.94, 0.96, 28.8], [-6.58, 1.9, 30.48], [-6.59, 3.8, 7.4], [-8.24, 4.76, 9.06], [-6.59, 3.8, 10.72], [-8.25, 4.76, 14.04], [-6.6, 3.81, 15.7], [-8.25, 4.76, 17.37], [-6.6, 3.81, 20.58], [-8.25, 4.76, 22.25], [-6.6, 3.81, 23.91], [-8.25, 4.75, 27.15], [-6.6, 3.81, 28.82], [-8.26, 4.76, 30.47], [-1.64, 0.95, 7.4], [-3.3, 1.9, 9.06], [-1.65, 0.95, 10.72], [-3.3, 1.9, 14.04], [-1.65, 0.95, 15.7], [-3.3, 1.9, 17.37], [-1.65, 0.95, 20.58], [-3.3, 1.9, 22.25], [-1.65, 0.95, 23.91], [-3.3, 1.91, 27.14], [-1.65, 0.95, 28.8], [-3.29, 1.9, 30.47], [-3.29, 3.8, 7.4], [-4.95, 4.76, 9.06], [-3.3, 3.8, 10.72], [-4.95, 4.76, 14.04], [-3.3, 3.81, 15.7], [-4.95, 4.76, 17.37], [-3.3, 3.81, 20.58], [-4.95, 4.76, 22.25], [-3.3, 3.81, 23.91], [-4.95, 4.76, 27.15], [-3.3, 3.81, 28.82], [-4.95, 4.77, 30.48], [-4.94, 6.66, 7.4], [-4.95, -0.96, 9.06], [-4.95, 6.66, 10.72], [-4.95, -0.95, 14.04], [-4.95, 6.67, 15.7], [-4.95, -0.95, 17.37], [-4.95, 6.67, 20.58], [-4.95, -0.95, 22.25], [-4.95, 6.67, 23.91], [-4.95, -0.95, 27.13], [-4.95, 6.67, 28.8], [-4.95, -0.95, 30.45], [-6.59, -1.91, 7.4], [-8.24, -0.96, 9.06], [-6.59, -1.91, 10.72], [-8.25, -0.95, 14.04], [-6.6, -1.9, 15.7], [-8.25, -0.95, 17.37], [-6.6, -1.9, 20.58], [-8.25, -0.95, 22.25], [-6.6, -1.9, 23.91], [-8.25, -0.95, 27.14], [-6.6, -1.91, 28.8], [-8.24, -0.96, 30.47], [-8.24, 0.95, 7.4], [-1.65, 4.76, 9.06], [-8.24, 0.95, 10.72], [-1.65, 4.76, 14.04], [-8.25, 0.95, 15.7], [-1.65, 4.76, 17.37], [-8.25, 0.95, 20.58], [-1.65, 4.76, 22.25], [-8.25, 0.95, 23.91], [-1.65, 4.76, 27.15], [-8.24, 0.95, 28.82], [-1.65, 4.76, 30.49], [-1.64, 6.66, 7.4], [-3.3, 7.61, 9.06], [-1.65, 6.66, 10.72], [-3.3, 7.62, 14.04], [-1.65, 6.67, 15.7], [-3.3, 7.62, 17.37], [-1.65, 6.67, 20.58], [-3.3, 7.62, 22.25], [-1.65, 6.67, 23.91], [-3.3, 7.62, 27.14], [-1.65, 6.66, 28.82], [-3.31, 7.63, 30.47], [-4.69, 2.76, 46.18], [-4.36, 1.34, 46.4], [-3.43, 1.03, 45.19], [-2.26, 2.02, 45.18], [-1.37, 1.74, 43.85], [-4.3, 1.3, 43.87], [-3.43, 1.03, 42.6], [-2.24, 2.01, 42.6], [-4.88, 2.82, 41.33], [-4.3, 1.3, 41.33], [-3.43, 1.03, 40.05], [-2.24, 2.01, 40.05], [-1.37, 1.75, 38.78], [-4.3, 1.3, 38.78], [-3.43, 1.03, 37.5], [-2.24, 2.01, 37.5], [-1.36, 1.74, 36.24], [-4.3, 1.3, 36.24], [-3.42, 1.03, 34.9], [-2.26, 2.02, 34.92], [-1.19, 1.7, 33.91], [-4.36, 1.34, 33.7], [-8.19, 3.83, 46.18], [-7.87, 2.41, 46.4], [-6.93, 2.1, 45.19], [-5.77, 3.1, 45.18], [-4.87, 2.82, 43.85], [-7.81, 2.37, 43.87], [-6.94, 2.1, 42.6], [-5.75, 3.08, 42.6], [-8.38, 3.89, 41.33], [-7.81, 2.37, 41.33], [-6.94, 2.1, 40.05], [-5.75, 3.08, 40.05], [-4.88, 2.82, 38.78], [-7.81, 2.37, 38.78], [-6.94, 2.1, 37.5], [-5.75, 3.08, 37.5], [-4.86, 2.82, 36.25], [-7.81, 2.37, 36.23], [-6.93, 2.11, 34.9], [-5.76, 3.1, 34.92], [-4.69, 2.76, 33.9], [-7.87, 2.42, 33.7], [-5.31, 0.26, 46.18], [-4.98, -1.16, 46.4], [-5.7, 7.1, 45.19], [-2.88, -0.48, 45.18], [-3.63, 7.82, 43.85], [-4.92, -1.2, 43.87], [-5.7, 7.1, 42.6], [-2.86, -0.49, 42.6], [-5.49, 0.32, 41.33], [-4.92, -1.2, 41.33], [-5.7, 7.1, 40.05], [-2.86, -0.49, 40.05], [-3.64, 7.82, 38.78], [-4.92, -1.2, 38.78], [-5.7, 7.1, 37.5], [-2.86, -0.49, 37.5], [-3.63, 7.82, 36.24], [-4.92, -1.21, 36.24], [-5.69, 7.1, 34.91], [-2.88, -0.48, 34.92], [-3.45, 7.77, 33.9], [-4.98, -1.16, 33.71], [-8.81, 1.33, 46.18], [-8.49, -0.09, 46.4], [-7.55, -0.4, 45.19], [-6.39, 0.6, 45.18], [-5.49, 0.32, 43.85], [-8.43, -0.13, 43.87], [-7.56, -0.4, 42.6], [-6.37, 0.58, 42.6], [-9.0, 1.39, 41.33], [-8.43, -0.13, 41.33], [-7.56, -0.4, 40.05], [-6.37, 0.58, 40.05], [-5.49, 0.32, 38.78], [-8.43, -0.13, 38.78], [-7.56, -0.4, 37.5], [-6.37, 0.58, 37.5], [-5.49, 0.31, 36.24], [-8.43, -0.13, 36.24], [-7.54, -0.39, 34.9], [-6.39, 0.6, 34.92], [-5.31, 0.26, 33.91], [-8.49, -0.08, 33.71], [-4.07, 5.26, 46.18], [-3.74, 3.84, 46.4], [-2.81, 3.53, 45.19], [-1.65, 4.52, 45.18], [-9.0, 1.39, 43.85], [-3.68, 3.8, 43.87], [-2.81, 3.53, 42.6], [-1.62, 4.51, 42.6], [-4.26, 5.32, 41.33], [-3.69, 3.8, 41.33], [-2.81, 3.53, 40.05], [-1.62, 4.51, 40.05], [-9.0, 1.39, 38.78], [-3.69, 3.8, 38.78], [-2.81, 3.53, 37.5], [-1.62, 4.51, 37.5], [-8.99, 1.39, 36.24], [-3.68, 3.8, 36.23], [-2.8, 3.53, 34.9], [-1.64, 4.53, 34.92], [-8.82, 1.34, 33.9], [-3.74, 3.84, 33.7], [-7.58, 6.33, 46.18], [-7.25, 4.91, 46.4], [-6.31, 4.6, 45.19], [-5.15, 5.6, 45.18], [-4.25, 5.32, 43.85], [-7.19, 4.87, 43.87], [-6.32, 4.6, 42.6], [-5.13, 5.58, 42.6], [-7.76, 6.39, 41.33], [-7.19, 4.87, 41.33], [-6.32, 4.6, 40.05], [-5.13, 5.58, 40.05], [-4.26, 5.32, 38.78], [-7.19, 4.87, 38.78], [-6.32, 4.6, 37.5], [-5.13, 5.58, 37.5], [-4.25, 5.32, 36.24], [-7.19, 4.87, 36.24], [-6.3, 4.61, 34.9], [-5.14, 5.6, 34.92], [-4.07, 5.26, 33.9], [-7.24, 4.92, 33.71], [-1.18, 1.69, 46.18], [-0.86, 0.27, 46.4], [-9.82, 5.68, 45.19], [-7.01, -1.9, 45.18], [-7.76, 6.39, 43.85], [-0.8, 0.23, 43.87], [-9.82, 5.67, 42.6], [-6.99, -1.92, 42.6], [-1.37, 1.75, 41.33], [-0.8, 0.23, 41.33], [-9.82, 5.67, 40.05], [-6.99, -1.92, 40.05], [-7.76, 6.39, 38.78], [-0.8, 0.23, 38.78], [-9.82, 5.67, 37.5], [-6.99, -1.92, 37.5], [-7.76, 6.39, 36.24], [-0.8, 0.22, 36.24], [-9.81, 5.68, 34.9], [-7.01, -1.91, 34.92], [-7.58, 6.34, 33.91], [-0.85, 0.27, 33.7], [-3.45, 7.76, 46.18], [-3.13, 6.34, 46.4], [-2.19, 6.03, 45.19], [-9.28, 4.17, 45.18], [-8.38, 3.89, 43.85], [-3.07, 6.3, 43.87], [-2.2, 6.03, 42.6], [-9.25, 4.16, 42.6], [-3.64, 7.82, 41.33], [-3.07, 6.3, 41.33], [-2.2, 6.03, 40.05], [-9.25, 4.16, 40.05], [-8.38, 3.89, 38.78], [-3.07, 6.3, 38.78], [-2.2, 6.03, 37.5], [-9.25, 4.16, 37.5], [-8.37, 3.89, 36.25], [-3.07, 6.3, 36.24], [-2.19, 6.03, 34.9], [-9.27, 4.17, 34.92], [-8.2, 3.84, 33.9], [-3.12, 6.34, 33.7]], "largest_force_eV_per_A": 0.186}, "run_times": ["structure search with the learned potential PET-MAD and D3 (272 atoms): 712 s on 16 vCPUs (Intel Xeon).", "r²SCAN+rVV10 potentials and edges of a bulk crystal in our DFT code, 2 runs (2 to 6 atoms): 5 to 6 s each on 16 vCPUs (AMD EPYC).", "HSE06 band edges of a bulk crystal in our DFT code, 2 runs (2 to 6 atoms): 6 to 15 s each on 16 vCPUs (AMD EPYC).", "r²SCAN+rVV10 relaxation of a slab in our DFT code, 3 runs (96 to 272 atoms): 122 to 1,794 s each on 16 vCPUs (AMD EPYC, Intel Xeon).", "r²SCAN+rVV10 single point of a slab in our DFT code (272 atoms): 329 s on 60 vCPUs (AMD EPYC).", "r²SCAN+rVV10 single point of a slab in our DFT code, 2 runs (96 to 176 atoms): 101 to 201 s each on 16 vCPUs (AMD EPYC, Intel Xeon)."]}